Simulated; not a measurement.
{"material": "Cmc2₁ Zn₂PN₃(100) on P3₁21 AlPO₄(10-10)", "family": "junctions of semiconductors and insulators", "design": {"substrate": "AlPO4", "film": "Zn2PN3", "fit": 1}, "method": "One abrupt interface between two stoichiometric slabs in vacuum, at 0 K, with the film strained to the substrate. Indices are on the axes of each space group's standard setting. Each crystal was relaxed beforehand in r²SCAN+rVV10 in VASP. The learned potential PET-MAD ranked its faces and endings, and with D3 chose the arrangement, and but for magnetic metals and some other magnets set the film's thinning and inner displacements and each slab's far face, which DFT holds as they are. r²SCAN+rVV10 in our DFT code (PAW, 480 eV, dipole correction) relaxed up to 6 Å on each side of the interface, and the same atoms of each slab alone, for up to three pairs of endings. The values are those of the pair with the highest work of separation less the cost of its two cuts, which is the potential's less what the bare slabs gain in DFT. That pair's bare substrate is then looked up in a table, made once beforehand, of the slabs that this library's calculations relaxed for the same cut of that face. The lowest in the same cell and on the same k-mesh is taken, unless one on another mesh, or in a smaller cell that tiles this one, is clearly lower. Any with more paired anions is passed over. The table's slab is run as it stands, in this cell and on this k-mesh, and here it's 0.22 J/m² lower than the search's own. So the work of separation, the substrate's bare levels and the dipole are that slab's. The bare film is the search's own, and may not be its lowest. The field that carries the joined cell's band edges to the interface is still fitted with the search's own slab. Band edges are those of the unstrained bulk crystals in HSE06, plus any spin–orbit shift, lined up by the atoms' potentials in each slab's middle, and followed to the interface along any field there. The spin–orbit shifts of Zn₂PN₃ are from r²SCAN in VASP.", "check_against_measurements": {"summary": "The valence offsets were compared with published measurements on 103 pairs, whatever face was measured, and the conduction offsets on 40, many of them derived from measured gaps. They were 0.91 and 0.93 eV off (root mean square). Half of the valence offsets were within 0.38 eV, but 19 missed by over 1 eV, and the worst by 3.9 eV. Sorted afterwards, those with a face that is said to be made neutral by a partly filled plane, or with a warning of a field, did no better than predicting no change, and those with a gap of over 6 eV were about 1.2 eV off. The work and the dipole are unchecked. About a fifth of the library was added after this comparison: most of its magnets, ordered alloys and semimetals, every crystal of over 24 atoms, and those with Pr, Nd or a noble gas.", "properties": {"valence offset": {"bar": "missed, with a mean error in a change of 0.92 eV, against a bar of 0.35 and 1.76 for predicting no change", "least_change_taken_as_resolved": "0.95 eV"}, "conduction offset": {"bar": "missed, with a mean error in a change of 0.70 eV, against a bar of 0.35 and 1.42 for predicting no change", "least_change_taken_as_resolved": "0.95 eV"}}}, "warnings": ["Nothing tests how far the two crystals would react in time, or whether this interface could be grown. Other faces, endings or oxygen contents can give very different values."], "caution": "Some of these results are doubtful; see the notes after them.", "substrate": {"formula": "AlPO4", "space_group": "P3_121", "lattice_lengths_A": [4.892, 4.892, 10.883], "face": "(10-10)", "cells_in_the_ending": 1, "outer_planes_before_relaxing": "O, PO at 1.2 Å, AlO at 1.8 Å, O₂ at 2.4 Å", "on_the_relaxed_bare_face": "each element's outermost atom lies at a depth of 0.0 Å for O, 0.9 Å for P and 1.4 Å for Al", "hse06_gap_eV": 7.84, "r2scan_rvv10_gap_without_spin_orbit_coupling_eV": 6.56, "spin_orbit_coupling_included": false, "bare_ionisation_energy_eV": 10.09, "bare_electron_affinity_eV": 2.25}, "film": {"formula": "Zn2PN3", "space_group": "Cmc2_1", "lattice_lengths_A": [9.309, 5.438, 4.92], "face": "(100)", "cells_in_the_ending": 1, "outer_planes_before_relaxing": "Zn₂N₂, P₂N₂ at 1.5 Å, Zn₂N₂ at 3.0 Å", "on_the_relaxed_bare_face": "each element's outermost atom lies at a depth of 0.0 Å for N, 0.1 Å for Zn and 1.4 Å for P", "note": "The lattice lengths are the unstrained crystal's, and the bare levels the strained film's.", "hse06_gap_eV": 4.21, "r2scan_rvv10_gap_without_spin_orbit_coupling_eV": 3.13, "spin_orbit_coupling_included": true, "bare_ionisation_energy_eV": 6.06, "bare_electron_affinity_eV": 1.85}, "fit": "2 cells of Zn₂PN₃(100) on 1 of AlPO₄(10-10), with [001] along [1-210], in 53.2 Å² and 186 atoms; the film is strained by +0.1% and −0.6% in the plane and +0.2% along its normal", "values": {"valence_offset_eV": 3.12, "conduction_offset_eV": -0.51, "work_of_separation_J_per_m2": 0.76, "shortest_distance_across_A": 1.91, "interface_dipole_eV": -0.91, "alignment": "straddling (type I), with the lower conduction edge in Zn₂PN₃ and the higher valence edge in Zn₂PN₃"}, "standard_errors": {}, "definitions": {"valence_offset_eV": "The film's valence edge less the substrate's.", "conduction_offset_eV": "The film's conduction edge less the substrate's.", "work_of_separation_J_per_m2": "The energy to part the interface into two relaxed slabs, with the film still strained.", "shortest_distance_across_A": "The shortest distance between an atom of the substrate and one of the film.", "interface_dipole_eV": "How far joining raises the film's levels against the substrate's, from where a common vacuum level puts them."}, "search": ["the learned potential PET-MAD, with D3's dispersion, relaxed 32 placings, and has a work of separation of 0.83 J/m² for this one, against its own bare slabs", "AlPO₄ ends, before relaxing and in one cell of its face, in O, PO at 1.2 Å, AlO at 1.8 Å, O₂ at 2.4 Å", "Zn₂PN₃ ends, before relaxing and in one cell of its face, in Zn₂N₂, P₂N₂ at 1.5 Å, Zn₂N₂ at 3.0 Å"], "other_endings": [], "bonding": "shortest distance across 1.91 Å (N–Al, the film's atom first); contacts within 1.17 times their covalent radii and 0.7 Å of both atoms' shortest: N–Al 1.9 per nm² at 1.91 Å, Zn–O 3.8 per nm² at 1.98–2.15 Å", "structure": {"cell_A": [[4.892, 0.0, 0.0], [0.0, 10.883, 0.0], [0.0, 0.0, 56.0]], "symbols": "O O P Al O O O O Al P O O O O O O P Al Al P O O O O O O Al P O O O O O O P Al Al P O O O O O O Al P O O O O O O P Al Al P O O O O O O Al P O O O O O O P Al Al P O O O O O O Al P O O O O Al P O O Zn Zn N N P P N N N N Zn Zn Zn Zn N N P P N N N N Zn Zn Zn Zn N N P P N N N N Zn Zn Zn Zn N N P P N N N N Zn Zn Zn Zn N N P P N N N N Zn Zn Zn Zn N N P P N N N N Zn Zn Zn Zn N N P P N N N N Zn Zn Zn Zn N N P P N N N N Zn Zn", "substrate_atoms": 90, "positions_from_the_learned_potential_A": [[4.5, 2.46, 7.32], [2.45, 1.32, 8.36], [3.93, 1.81, 8.49], [1.43, 0.25, 9.16], [4.66, 0.5, 8.99], [3.94, 2.71, 9.79], [3.71, 8.45, 9.69], [1.91, 10.12, 10.42], [3.44, 2.73, 11.38], [2.85, 8.9, 10.78], [1.88, 7.85, 11.37], [1.77, 2.13, 11.56], [3.64, 9.49, 12.02], [3.63, 4.21, 12.21], [4.44, 1.39, 12.5], [4.46, 6.53, 12.61], [1.08, 1.71, 12.86], [1.15, 7.26, 12.79], [3.46, 10.72, 13.16], [3.58, 5.42, 13.16], [1.81, 0.49, 13.41], [2.15, 5.9, 13.35], [1.1, 2.86, 13.84], [1.08, 8.54, 14.0], [4.1, 4.93, 14.51], [4.2, 10.21, 14.65], [0.19, 3.63, 15.13], [0.19, 9.07, 15.13], [4.2, 7.92, 15.61], [4.1, 2.33, 15.75], [1.08, 9.58, 16.26], [1.15, 4.3, 16.41], [2.15, 1.3, 16.87], [1.99, 6.59, 16.89], [3.57, 1.81, 17.08], [3.57, 7.26, 17.09], [1.13, 0.0, 17.41], [1.13, 5.44, 17.42], [4.43, 0.67, 17.61], [4.6, 5.95, 17.63], [3.6, 2.96, 18.09], [3.53, 8.56, 18.24], [1.66, 4.93, 18.75], [1.75, 10.21, 18.89], [2.63, 3.63, 19.37], [2.64, 9.07, 19.37], [1.75, 7.92, 19.85], [1.66, 2.33, 19.99], [3.53, 9.58, 20.49], [3.6, 4.3, 20.64], [4.6, 1.3, 21.11], [4.43, 6.59, 21.12], [1.13, 1.81, 21.32], [1.13, 7.26, 21.32], [3.57, 0.0, 21.65], [3.57, 5.44, 21.65], [1.99, 0.67, 21.85], [2.15, 5.95, 21.86], [1.15, 2.96, 22.33], [1.08, 8.56, 22.48], [4.1, 4.93, 22.99], [4.2, 10.21, 23.12], [0.19, 3.63, 23.6], [0.19, 9.07, 23.6], [4.2, 7.92, 24.09], [4.1, 2.33, 24.22], [1.1, 9.59, 24.74], [1.16, 4.45, 24.79], [2.18, 1.34, 25.45], [1.86, 6.8, 25.39], [3.64, 1.78, 25.58], [3.5, 7.47, 25.62], [1.22, 10.83, 26.0], [1.13, 5.55, 25.82], [4.5, 0.63, 26.05], [4.47, 5.83, 26.13], [3.73, 2.97, 26.57], [3.71, 8.5, 26.95], [1.81, 5.04, 27.07], [2.02, 10.25, 27.39], [3.48, 4.54, 27.15], [3.18, 9.5, 28.1], [2.49, 8.58, 29.16], [4.24, 10.32, 28.72], [4.02, 4.73, 28.75], [0.62, 6.85, 28.89], [2.0, 7.16, 30.03], [4.77, 5.74, 29.64], [3.63, 6.46, 30.44], [1.05, 5.1, 30.41], [4.39, 10.66, 48.6], [1.95, 1.32, 48.59], [1.39, 10.36, 48.68], [3.84, 1.63, 48.68], [4.24, 2.39, 47.33], [1.8, 9.6, 47.33], [1.06, 2.62, 47.3], [3.51, 9.36, 47.3], [3.85, 1.62, 45.95], [1.4, 10.37, 45.95], [1.86, 1.42, 45.72], [4.3, 10.56, 45.72], [4.3, 2.39, 44.17], [1.85, 9.59, 44.17], [1.4, 2.22, 43.97], [3.84, 9.76, 43.97], [4.24, 10.55, 42.62], [1.8, 1.43, 42.62], [1.05, 10.79, 42.62], [3.5, 1.2, 42.62], [3.84, 9.76, 41.28], [1.4, 2.22, 41.28], [1.85, 9.59, 41.08], [4.3, 2.39, 41.08], [4.3, 10.55, 39.5], [1.86, 1.43, 39.5], [1.4, 10.38, 39.3], [3.84, 1.6, 39.3], [4.24, 2.39, 37.96], [1.8, 9.59, 37.96], [1.05, 2.62, 37.96], [3.5, 9.36, 37.96], [3.82, 1.58, 36.64], [1.38, 10.36, 36.61], [1.84, 1.41, 36.4], [4.28, 10.54, 36.42], [4.27, 2.38, 34.86], [1.83, 9.56, 34.84], [1.37, 2.18, 34.64], [3.81, 9.74, 34.69], [4.2, 10.48, 33.31], [1.75, 1.39, 33.25], [1.02, 10.73, 33.29], [3.47, 1.14, 33.31], [3.8, 9.68, 31.99], [1.35, 2.07, 31.87], [1.89, 9.57, 31.89], [4.35, 2.39, 31.94], [4.39, 5.22, 48.6], [1.95, 6.76, 48.59], [1.39, 4.92, 48.68], [3.84, 7.07, 48.68], [4.24, 7.83, 47.33], [1.8, 4.16, 47.33], [1.06, 8.06, 47.3], [3.51, 3.92, 47.3], [3.85, 7.06, 45.95], [1.4, 4.92, 45.95], [1.86, 6.86, 45.72], [4.3, 5.12, 45.72], [4.3, 7.83, 44.17], [1.85, 4.15, 44.17], [1.4, 7.66, 43.97], [3.84, 4.32, 43.97], [4.24, 5.11, 42.62], [1.8, 6.87, 42.62], [1.05, 5.35, 42.62], [3.5, 6.64, 42.62], [3.84, 4.32, 41.28], [1.4, 7.66, 41.28], [1.85, 4.15, 41.08], [4.3, 7.83, 41.08], [4.3, 5.11, 39.5], [1.86, 6.87, 39.5], [1.4, 4.94, 39.3], [3.84, 7.04, 39.3], [4.24, 7.83, 37.96], [1.8, 4.15, 37.96], [1.05, 8.07, 37.96], [3.5, 3.92, 37.96], [3.81, 7.05, 36.62], [1.39, 4.93, 36.61], [1.83, 6.87, 36.37], [4.29, 5.12, 36.43], [4.26, 7.8, 34.83], [1.83, 4.12, 34.84], [1.36, 7.66, 34.54], [3.82, 4.32, 34.71], [4.2, 5.04, 33.31], [1.79, 6.81, 33.23], [1.02, 5.33, 33.3], [3.46, 6.58, 33.3], [3.73, 4.19, 32.06], [1.43, 7.6, 31.79], [1.83, 4.02, 31.8], [4.32, 7.84, 31.86]], "relaxed_positions_A": [[4.5, 2.46, 7.32], [2.45, 1.32, 8.36], [3.93, 1.81, 8.49], [1.43, 0.25, 9.16], [4.66, 0.5, 8.99], [3.94, 2.71, 9.79], [3.71, 8.45, 9.69], [1.91, 10.12, 10.42], [3.44, 2.73, 11.38], [2.85, 8.9, 10.78], [1.88, 7.85, 11.37], [1.77, 2.13, 11.56], [3.64, 9.49, 12.02], [3.63, 4.21, 12.21], [4.44, 1.39, 12.5], [4.46, 6.53, 12.61], [1.08, 1.71, 12.86], [1.15, 7.26, 12.79], [3.46, 10.72, 13.16], [3.58, 5.42, 13.16], [1.81, 0.49, 13.41], [2.15, 5.9, 13.35], [1.1, 2.86, 13.84], [1.08, 8.54, 14.0], [4.1, 4.93, 14.51], [4.2, 10.21, 14.65], [0.19, 3.63, 15.13], [0.19, 9.07, 15.13], [4.2, 7.92, 15.61], [4.1, 2.33, 15.75], [1.08, 9.58, 16.26], [1.15, 4.3, 16.41], [2.15, 1.3, 16.87], [1.99, 6.59, 16.89], [3.57, 1.81, 17.08], [3.57, 7.26, 17.09], [1.13, 0.0, 17.41], [1.13, 5.44, 17.42], [4.43, 0.67, 17.61], [4.6, 5.95, 17.63], [3.6, 2.96, 18.09], [3.53, 8.56, 18.24], [1.66, 4.93, 18.75], [1.75, 10.21, 18.89], [2.63, 3.63, 19.37], [2.64, 9.07, 19.37], [1.75, 7.92, 19.85], [1.66, 2.33, 19.99], [3.53, 9.58, 20.49], [3.6, 4.3, 20.64], [4.6, 1.3, 21.11], [4.43, 6.59, 21.12], [1.13, 1.81, 21.32], [1.13, 7.26, 21.32], [3.57, 0.0, 21.65], [3.57, 5.44, 21.65], [1.99, 0.67, 21.85], [2.15, 5.95, 21.86], [1.15, 2.96, 22.33], [1.08, 8.56, 22.48], [4.1, 4.93, 22.99], [4.2, 10.21, 23.12], [0.19, 3.63, 23.6], [0.19, 9.07, 23.6], [4.2, 7.92, 24.09], [4.1, 2.33, 24.22], [1.03, 9.55, 24.79], [1.25, 4.23, 24.83], [2.21, 1.18, 25.45], [1.83, 6.65, 24.99], [3.59, 1.78, 25.58], [3.44, 7.24, 25.44], [1.1, 10.66, 26.24], [1.18, 5.47, 25.69], [4.62, 0.85, 26.14], [4.52, 5.74, 25.96], [3.57, 3.01, 26.55], [3.28, 7.91, 26.98], [1.91, 5.2, 27.0], [2.49, 10.26, 27.25], [3.55, 4.58, 27.14], [3.48, 9.25, 27.78], [3.07, 8.87, 29.23], [4.91, 9.69, 27.59], [4.35, 4.97, 28.59], [0.94, 7.13, 28.83], [2.32, 7.42, 29.96], [5.07, 5.96, 29.51], [3.92, 6.64, 30.31], [1.31, 5.31, 30.28], [4.57, 10.82, 48.54], [2.12, 1.48, 48.54], [1.57, 10.52, 48.62], [4.02, 1.79, 48.62], [4.42, 2.55, 47.27], [1.97, 9.76, 47.27], [1.24, 2.78, 47.25], [3.68, 9.52, 47.25], [4.02, 1.78, 45.89], [1.58, 10.53, 45.89], [2.03, 1.58, 45.66], [4.48, 10.72, 45.66], [4.47, 2.55, 44.12], [2.03, 9.75, 44.12], [1.57, 2.38, 43.91], [4.02, 9.92, 43.91], [4.42, 10.71, 42.57], [1.98, 1.59, 42.57], [1.23, 10.95, 42.56], [3.67, 1.36, 42.57], [4.02, 9.92, 41.22], [1.58, 2.38, 41.22], [2.03, 9.75, 41.02], [4.48, 2.55, 41.02], [4.47, 10.71, 39.44], [2.03, 1.59, 39.44], [1.57, 10.54, 39.24], [4.02, 1.76, 39.24], [4.42, 2.55, 37.9], [1.98, 9.75, 37.9], [1.23, 2.79, 37.9], [3.67, 9.52, 37.9], [4.01, 1.76, 36.56], [1.57, 10.53, 36.55], [2.02, 1.58, 36.35], [4.47, 10.72, 36.38], [4.48, 2.56, 34.8], [2.04, 9.74, 34.81], [1.57, 2.35, 34.58], [4.03, 9.92, 34.62], [4.43, 10.68, 33.24], [1.98, 1.58, 33.2], [1.24, 10.92, 33.26], [3.68, 1.32, 33.26], [4.05, 9.89, 31.9], [1.58, 2.29, 31.84], [2.13, 9.75, 31.91], [4.57, 2.58, 31.93], [4.57, 5.38, 48.54], [2.12, 6.92, 48.54], [1.57, 5.08, 48.62], [4.02, 7.23, 48.62], [4.42, 7.99, 47.27], [1.97, 4.32, 47.27], [1.24, 8.22, 47.25], [3.68, 4.08, 47.25], [4.02, 7.22, 45.89], [1.58, 5.08, 45.89], [2.03, 7.02, 45.66], [4.48, 5.28, 45.66], [4.47, 7.99, 44.12], [2.03, 4.31, 44.12], [1.57, 7.82, 43.91], [4.02, 4.48, 43.91], [4.42, 5.27, 42.57], [1.98, 7.03, 42.57], [1.23, 5.51, 42.56], [3.67, 6.8, 42.57], [4.02, 4.48, 41.22], [1.58, 7.82, 41.22], [2.03, 4.31, 41.02], [4.48, 7.99, 41.02], [4.47, 5.27, 39.44], [2.03, 7.04, 39.44], [1.57, 5.1, 39.24], [4.02, 7.2, 39.24], [4.42, 7.99, 37.9], [1.98, 4.31, 37.9], [1.23, 8.23, 37.9], [3.67, 4.08, 37.9], [4.01, 7.22, 36.55], [1.58, 5.1, 36.55], [2.02, 7.03, 36.31], [4.48, 5.28, 36.38], [4.47, 7.98, 34.77], [2.04, 4.29, 34.77], [1.56, 7.82, 34.47], [4.03, 4.5, 34.62], [4.41, 5.21, 33.22], [2.0, 6.98, 33.16], [1.23, 5.5, 33.21], [3.69, 6.76, 33.22], [3.98, 4.39, 31.94], [1.68, 7.79, 31.73], [2.05, 4.18, 31.72], [4.58, 8.04, 31.82]], "largest_force_eV_per_A": 0.034}, "notes_on_the_results": {"warnings": ["The joined cell has rearranged, moving an atom of O in AlPO₄ by 2.4 Å, and another search could end elsewhere.", "Alone, the slab of AlPO₄ has rearranged, moving an atom of O by 1.8 Å. Its bare levels are that slab's, and the work is measured against it.", "The method joins the film to the table's slab again only where under 0.5 J/m² of work is left, so this joined cell is the search's own, and may not be the lowest. A lower one would have a higher work, and could have another line-up and dipole.", "The comparison with measurements had each search's own bare slabs and joined cell, so it doesn't test a work that is found this way."]}, "run_times": ["structure search with the learned potential PET-MAD and D3 (186 atoms): 824 s on 16 vCPUs (AMD EPYC).", "r²SCAN+rVV10 potentials and edges of a bulk crystal in our DFT code, 2 runs (12 to 18 atoms): 5 s each on 16 vCPUs (AMD EPYC).", "HSE06 band edges of a bulk crystal in our DFT code, 2 runs (12 to 18 atoms): 9 to 13 s each on 16 vCPUs (AMD EPYC).", "r²SCAN+rVV10 relaxation of a slab in our DFT code, 3 runs (90 to 186 atoms): 46 to 683 s each on 16 vCPUs (AMD EPYC).", "r²SCAN+rVV10 single point of a slab in our DFT code, 3 runs (90 to 186 atoms): 47 to 120 s each on 16 vCPUs (AMD EPYC, Intel Xeon).", "r²SCAN+rVV10 single point of the table's slab in our DFT code (90 atoms): 31 s on 16 vCPUs (AMD EPYC).", "HSE06 band edges of AlPO₄, at listed points and over the zone, in our DFT code (18 atoms): 22 s on 16 vCPUs (AMD EPYC).", "HSE06 band edges of Zn₂PN₃, at listed points and over the zone, in our DFT code (12 atoms): 16 s on 16 vCPUs (AMD EPYC)."]}